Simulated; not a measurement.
{"formula": "Gd(NH3)Br3", "space_group": "P-1", "property": "altermagnetism and spin splitting", "method": {"name": "r²SCAN+rVV10", "program": "dft", "known_error": "Its classing of a given order agreed with a second analysis for all 137 antiferromagnets in our tests, so it is as sure as the calculated order and structure."}, "notes": ["These values belong to the calculated collinear order, which may well not be the real one, and another order would have others.", "The remaining notes are on the crystal's structure and ground state.", "The gap in r²SCAN+rVV10 is typically 20 to 30% too narrow, by our tests.", "r²SCAN+rVV10 can choose the wrong magnetic order, or give one to a crystal that really has none."], "caution": "The crystal's structure or ground state is in some doubt; see the notes after the results.", "values": {"is_altermagnet": false, "largest_spin_moment_within_a_sphere_μB": 6.91}, "structure": {"cell": {"a": 7.589, "b": 9.864, "c": 9.822, "alpha": 72.7, "beta": 79.04, "gamma": 76.86}, "sites": [["Gd", "2i", 0.0761, 0.2015, 0.4448], ["Gd", "2i", 0.4043, 0.3039, 0.0465], ["N", "2i", 0.2928, 0.2855, 0.5421], ["N", "2i", 0.2885, 0.8005, 0.048], ["H", "2i", 0.1861, 0.7748, 0.0121], ["H", "2i", 0.2817, 0.3954, 0.5095], ["H", "2i", 0.2766, 0.2584, 0.6522], ["H", "2i", 0.2645, 0.7669, 0.158], ["H", "2i", 0.2658, 0.9109, 0.0219], ["H", "2i", 0.4257, 0.245, 0.5118], ["Br", "2i", 0.0866, 0.439, 0.1996], ["Br", "2i", 0.0985, 0.9521, 0.6812], ["Br", "2i", 0.2395, 0.6654, 0.4279], ["Br", "2i", 0.2176, 0.1796, 0.9188], ["Br", "2i", 0.408, 0.0688, 0.2966], ["Br", "2i", 0.4053, 0.5586, 0.8191]], "relaxed_in": "r²SCAN+rVV10", "starting_structure": "a guess, made by putting other elements into another crystal's structure, and relaxing or resizing it with learned potentials"}, "ground_state": {"method": "r²SCAN+rVV10", "program": "dft", "energy_above_hull_meV_per_atom": 11, "magnetic_order": "antiferromagnetic", "kind_of_order_is_decided_in_this_method": false}, "notes_on_the_results": {"notes": ["In the calculated order, spins are opposed in all of the Gd1–Gd1 pairs at 4.17 Å and in all of the Gd1–Gd2 pairs at 4.20 Å. An element's sites are numbered as they come in the structure. The real crystal's pattern can be another.", "It isn't an altermagnet, since an inversion takes one spin's atoms to the other's, which makes the two spins' bands the same at every k-point. None of the orders that were searched is one.", "The remaining notes are on the crystal's structure and ground state.", "The magnetic order is undecided, since the lowest states are too close to rank with confidence."]}}